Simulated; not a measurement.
{"formula": "ZnRu2O6", "space_group": "P4_2/mnm", "property": "altermagnetism and spin splitting", "method": {"name": "r²SCAN", "program": "dft", "known_error": "Its classing of a given order agreed with a second analysis for all 137 antiferromagnets in our tests, so it is as sure as the calculated order and structure."}, "notes": ["The remaining notes are on the crystal's structure and ground state.", "r²SCAN can choose the wrong magnetic order, or give one to a crystal that really has none."], "caution": "The crystal's structure or ground state is in some doubt; see the notes after the results.", "values": {"is_altermagnet": false, "largest_spin_moment_within_a_sphere_μB": 1.25, "best_other_order_less_best_altermagnet_meV_per_magnetic_atom": -49}, "structure": {"cell": {"a": 4.592, "c": 9.074}, "sites": [["Zn", "2a", 0, 0, 0], ["Ru", "4e", 0, 0, 0.3296], ["O", "4f", 0.3165, 0.3165, 0], ["O", "8j", 0.2983, 0.2983, 0.3247]], "relaxed_in": "r²SCAN", "starting_structure": "a guess, made by putting other elements into another crystal's structure, and relaxing or resizing it with learned potentials"}, "ground_state": {"method": "r²SCAN", "program": "dft", "energy_above_hull_meV_per_atom": 0, "magnetic_order": "antiferromagnetic"}, "notes_on_the_results": {"notes": ["In the calculated order, spins are opposed in all of the Ru–Ru pairs at 3.09 Å and in all at 3.55 Å. The real crystal's pattern can be another.", "It isn't an altermagnet, since an inversion takes one spin's atoms to the other's, which makes the two spins' bands the same at every k-point. Of the orders that were searched, the best altermagnet lies 49 meV per Ru higher. That compares the best order of each sort on the structure and k-points of the search's rougher runs, and so leaves out what each gains by relaxing.", "The remaining notes are on the crystal's structure and ground state.", "Without a U, the gap in r²SCAN of a compound with moments on an open d shell can be several times too narrow.", "The ground state leaves out spin–orbit coupling, which is strong on Ru, and can change or remove the moments, and with them the order and any gap."]}}